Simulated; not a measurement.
{"material": "Pm-3m BaMoO₃(100) on R-3m Ba₃Nb₂O₈(01-12)", "family": "metals on semiconductors and insulators", "design": {"substrate": "Ba3Nb2O8", "film": "BaMoO3", "fit": 1}, "method": "One abrupt interface between two stoichiometric slabs in vacuum, at 0 K, with the film strained to the substrate. Indices are on the axes of each space group's standard setting. Each crystal was relaxed beforehand in r²SCAN+rVV10 in VASP. The learned potential PET-MAD ranked its faces and endings, and with D3 chose the arrangement, and but for magnetic metals and some other magnets set the film's thinning and inner displacements and each slab's far face, which DFT holds as they are. r²SCAN+rVV10 in our DFT code (PAW, 480 eV, dipole correction) relaxed up to 6 Å on each side of the interface, and the same atoms of each slab alone, for up to three pairs of endings. The values are those of the pair with the highest work of separation less the cost of its two cuts, which is the potential's less what the bare slabs gain in DFT. Band edges are those of the unstrained bulk crystals in HSE06, plus any spin–orbit shift from r²SCAN in VASP, lined up by the atoms' potentials in each slab's middle, and followed to the interface along any field there.", "check_against_measurements": {"summary": "The barriers were compared with published measurements on 249 pairs, whatever face was measured and with a pair's two barriers related by its measured gap, and were 0.45 eV off for electrons and 0.53 for holes (root mean square), with the largest misses on wide gaps. Their differences between two substrates under one metal beat predicting none, though for electrons only narrowly without the gaps of over 5 eV, but those between two metals on one substrate didn't: they were 0.44 eV off against 0.38, though 70% of those measured at 0.2 eV or more had the right sign. The works were compared with those of 62 pairs, mostly from liquid drops on ceramics or glass and then raised by 28% (the median by which the solid metals' calculated surface energies exceed their liquids' measured surface tensions), and were 0.76 J/m² too high on average, most of all on nitrides, SiC and diamond, and their differences were worse than predicting none (1.04 against 0.54 J/m²). The dipole is unchecked. Where two metals' barriers were calculated to differ by 0.65 eV or more, the measured difference was typically a third of that, so a ranking of metals is the calculation's, and may not hold in real contacts. The 25 electron barriers that were calculated at 0.6 eV or less, with 1.5 eV or more for holes, were 0.5 eV too low on average. About a fifth of the library was added after this comparison: most of its magnets, ordered alloys and semimetals, every crystal of over 24 atoms, and those with Pr, Nd or a noble gas. Eleven electron barriers with those metals, seven of them Cr's, were then 0.77 eV off, or 0.43 without Cr on BN, which was 2.2 eV too low. Three more were stopped unfinished.", "properties": {"electron barrier": {"bar": "missed, with an error in a change of substrate of 0.63 eV, against a bar of 0.40 and 1.31 for predicting no change", "least_change_taken_as_resolved": "0.65 eV"}, "hole barrier": {"bar": "missed, with an error in a change of substrate of 0.80 eV, against a bar of 0.40 and 1.71 for predicting no change", "least_change_taken_as_resolved": "0.8 eV"}}, "failed": {"a barrier's change between two metals on one substrate": "an error of 0.44 eV, against a bar of 0.40 and 0.38 for predicting no change", "work of separation": "an error in a change of 1.04 J/m², against a bar of 0.45 and 0.54 for predicting no change"}}, "known_limit": "Against measurements of liquid metals on crystals with a gap, this method's works of separation did worse than predicting no change. They are those of ideal, clean faces, and can be many times the measured ones, above all on diamond, SiC and nitrides. Our DFT code often warns that a k-mesh, which is shifted off Γ, lacks the crystal's symmetry. For 107 bulk crystals with that warning, the HSE06 gaps were within 0.1 eV of VASP's. Its effect on the slabs is untested.", "warnings": ["Nothing tests how far the two crystals would react in time, or whether this interface could be grown. Other faces, endings or oxygen contents can give very different values."], "caution": "Some of these results are doubtful; see the notes after them.", "substrate": {"formula": "Ba3Nb2O8", "space_group": "R-3m", "lattice_lengths_A": [6.006, 6.006, 21.349], "face": "(01-12)", "cells_in_the_ending": 1, "outer_planes_before_relaxing": "O, BaO at 0.4 Å, Nb at 1.3 Å, BaO₂ at 2.1 Å", "on_the_relaxed_bare_face": "each element's outermost atom lies at a depth of 0.0 Å for O, 0.6 Å for Ba and 1.3 Å for Nb", "hse06_gap_eV": 6.19, "r2scan_rvv10_gap_without_spin_orbit_coupling_eV": 5.24, "spin_orbit_coupling_included": true, "bare_ionisation_energy_eV": 6.84, "bare_electron_affinity_eV": 0.65}, "film": {"formula": "BaMoO3", "space_group": "Pm-3m", "lattice_lengths_A": [4.03, 4.03, 4.03], "face": "(100)", "cells_in_the_ending": 1, "outer_planes_before_relaxing": "MoO₂, BaO at 2.0 Å", "on_the_relaxed_bare_face": "each element's outermost atom lies at a depth of 0.0 Å for O, 0.1 Å for Mo and 2.0 Å for Ba", "note": "The lattice lengths are the unstrained crystal's, and the bare levels the strained film's.", "bare_work_function_eV": 3.19}, "fit": "6 cells of BaMoO₃(100) on 2 of Ba₃Nb₂O₈(01-12), with [010] along [01-1-1], in 95.1 Å² and 194 atoms; the film is strained by −0.6% and −1.8% in the plane and +1.1% along its normal", "values": {"electron_barrier_eV": 1.82, "hole_barrier_eV": 4.37, "work_of_separation_J_per_m2": 1.26, "shortest_distance_across_A": 2.01, "interface_dipole_eV": 0.72}, "standard_errors": {}, "definitions": {"electron_barrier_eV": "The substrate's conduction edge less the Fermi level.", "hole_barrier_eV": "The Fermi level less the substrate's valence edge.", "work_of_separation_J_per_m2": "The energy to part the interface into two relaxed slabs, with the film still strained.", "shortest_distance_across_A": "The shortest distance between an atom of the substrate and one of the film.", "interface_dipole_eV": "How far joining raises the film's levels against the substrate's, from where a common vacuum level puts them."}, "search": ["the learned potential PET-MAD, with D3's dispersion, relaxed 32 placings of 2 pairs of endings, and has a work of separation of 1.27 J/m² for this one", "Ba₃Nb₂O₈ ends, before relaxing and in one cell of its face, in O, BaO at 0.4 Å, Nb at 1.3 Å, BaO₂ at 2.1 Å", "BaMoO₃ ends, before relaxing and in one cell of its face, in MoO₂, BaO at 2.0 Å"], "other_endings": ["in the same DFT with BaMoO₃ ending in BaO, MoO₂ at 2.0 Å, which ranks 0.69 J/m² behind: electron barrier 0.45 eV, hole barrier 5.74 eV, dipole +0.60 eV and work of separation 0.57 J/m², with a bare work function of 1.70 eV for BaMoO₃ and O–Ba nearest across (its joined cell's furthest atom, of O, moved 1.67 Å; less sure, for a rearranged joined cell)"], "bonding": "shortest distance across 2.01 Å (Mo–O, the film's atom first); contacts within 1.17 times their covalent radii and 0.7 Å of both atoms' shortest: Mo–O 4.2 per nm² at 2.01–2.15 Å, O–Ba 8.4 per nm² at 2.66–2.94 Å", "structure": {"cell_A": [[0.0, 7.916, 0.0], [-12.012, 0.0, 0.0], [0.0, 0.0, 44.8]], "symbols": "O Ba O Nb O O Ba O O Nb O Ba O O Ba O Nb O O Ba O O Nb O Ba O O Ba O Nb O O Ba O O Nb O Ba O O Ba O Nb O O Ba O O Nb O Ba O O Ba O Nb O O Ba O O Nb O Ba O O Ba O Nb O O Ba O O Nb O Ba O O Ba O Nb O O Ba O O Nb O Ba O O Ba O Nb O O Ba O O Nb O Ba O Ba O Mo O O Ba O Mo O O Ba O Mo O O Ba O Mo O O Ba O Mo O O Ba O Mo O O Ba O Mo O O Ba O Mo O O Ba O Mo O O Ba O Mo O O Ba O Mo O O Ba O Mo O O Ba O Mo O O Ba O Mo O O Ba O Mo O O Ba O Mo O O Ba O Mo O O Ba O Mo O O", "substrate_atoms": 104, "positions_from_the_learned_potential_A": [[-6.55, 5.89, 7.03], [-2.87, 4.95, 7.61], [-0.54, 0.85, 8.0], [-6.05, 7.05, 8.37], [-4.35, 3.4, 9.2], [-1.54, 3.59, 9.33], [-2.75, 1.13, 9.48], [-1.22, 6.67, 9.78], [-4.22, 6.82, 8.83], [-5.92, 3.26, 10.18], [-6.07, 1.65, 11.08], [-2.98, 5.16, 11.22], [-5.77, 4.55, 11.5], [-3.07, 7.82, 11.83], [-6.01, 7.22, 12.19], [-2.96, 2.88, 12.39], [-3.0, 1.22, 13.15], [-1.5, 5.68, 13.87], [-4.51, 5.68, 13.87], [-6.01, 3.36, 14.04], [-4.51, 1.04, 14.21], [-1.5, 1.04, 14.21], [-3.0, 5.5, 14.92], [-3.0, 3.85, 15.73], [-0.0, 7.45, 15.9], [-3.0, 6.83, 16.21], [-6.01, 2.17, 16.54], [-3.0, 1.55, 16.85], [-0.0, 5.15, 17.02], [-6.01, 3.49, 17.83], [-4.5, 0.05, 18.54], [-1.51, 0.05, 18.54], [-3.0, 5.64, 18.71], [-1.51, 3.31, 18.89], [-4.5, 3.31, 18.89], [-6.01, 7.78, 19.6], [-5.97, 6.09, 20.32], [-2.93, 1.75, 20.57], [-5.96, 1.16, 20.99], [-3.14, 4.41, 21.25], [-5.99, 3.85, 21.32], [-3.23, 7.39, 21.98], [-3.08, 5.66, 22.62], [-1.78, 2.07, 23.11], [-4.34, 1.99, 24.55], [-5.79, 7.88, 23.4], [-4.62, 5.37, 23.62], [-1.42, 5.5, 23.42], [-2.5, 1.97, 24.78], [-1.79, 0.32, 25.44], [-11.74, 5.41, 25.58], [-1.78, 3.49, 25.63], [-0.55, 5.89, 7.03], [-8.88, 4.95, 7.61], [-6.55, 0.85, 8.0], [-0.05, 7.05, 8.37], [-10.35, 3.4, 9.2], [-7.54, 3.59, 9.33], [-8.75, 1.13, 9.48], [-7.22, 6.67, 9.78], [-10.22, 6.82, 8.83], [-11.93, 3.26, 10.18], [-0.06, 1.65, 11.08], [-8.99, 5.16, 11.22], [-11.78, 4.55, 11.5], [-9.08, 7.82, 11.83], [-0.0, 7.22, 12.19], [-8.97, 2.88, 12.39], [-9.01, 1.22, 13.15], [-7.5, 5.68, 13.87], [-10.52, 5.68, 13.87], [-12.01, 3.36, 14.04], [-10.52, 1.04, 14.21], [-7.5, 1.04, 14.21], [-9.01, 5.5, 14.92], [-9.01, 3.85, 15.73], [-6.01, 7.45, 15.9], [-9.01, 6.83, 16.21], [-12.01, 2.17, 16.54], [-9.01, 1.55, 16.85], [-6.01, 5.15, 17.02], [-12.01, 3.49, 17.83], [-10.5, 0.05, 18.54], [-7.51, 0.05, 18.54], [-9.01, 5.64, 18.71], [-7.51, 3.31, 18.89], [-10.5, 3.31, 18.89], [-12.01, 7.78, 19.6], [-0.09, 6.18, 20.5], [-9.09, 1.77, 20.55], [-0.05, 1.23, 20.85], [-8.74, 4.31, 21.32], [-0.04, 3.85, 21.73], [-8.97, 7.26, 21.38], [-8.94, 5.77, 22.45], [-7.61, 1.86, 24.05], [-10.39, 1.98, 23.15], [-0.13, 7.84, 23.1], [-10.59, 5.59, 23.25], [-7.44, 5.77, 23.54], [-9.37, 1.84, 24.65], [-9.84, 0.18, 25.42], [-6.33, 3.97, 24.98], [-9.6, 3.49, 25.55], [-7.68, 5.72, 37.71], [-5.68, 7.69, 37.77], [-5.68, 7.69, 35.74], [-5.68, 5.71, 35.75], [-7.68, 7.69, 35.76], [-7.68, 5.72, 33.69], [-5.68, 7.7, 33.68], [-5.69, 7.69, 31.69], [-5.68, 5.72, 31.69], [-7.69, 7.69, 31.66], [-7.72, 5.74, 29.57], [-5.69, 7.68, 29.65], [-5.69, 7.7, 27.69], [-5.67, 5.7, 27.63], [-7.66, 7.71, 27.53], [-3.68, 5.72, 37.71], [-1.67, 7.69, 37.77], [-1.68, 7.69, 35.74], [-1.67, 5.71, 35.75], [-3.68, 7.69, 35.76], [-3.68, 5.72, 33.69], [-1.67, 7.7, 33.68], [-1.67, 7.69, 31.66], [-1.67, 5.72, 31.67], [-3.68, 7.69, 31.67], [-3.64, 5.76, 29.6], [-1.68, 7.66, 29.6], [-1.73, 7.74, 27.53], [-1.7, 5.73, 27.51], [-3.71, 7.72, 27.58], [-11.68, 5.72, 37.71], [-9.68, 7.69, 37.77], [-9.68, 7.69, 35.74], [-9.68, 5.71, 35.75], [-11.68, 7.69, 35.76], [-11.69, 5.72, 33.69], [-9.68, 7.7, 33.68], [-9.69, 7.69, 31.65], [-9.69, 5.72, 31.66], [-11.68, 7.7, 31.65], [-11.69, 5.74, 29.56], [-9.68, 7.66, 29.59], [-9.67, 7.72, 27.5], [-9.67, 5.72, 27.48], [-11.71, 7.67, 27.51], [-7.68, 1.76, 37.71], [-5.68, 3.74, 37.77], [-5.68, 3.74, 35.74], [-5.68, 1.76, 35.75], [-7.68, 3.74, 35.76], [-7.68, 1.76, 33.69], [-5.68, 3.74, 33.68], [-5.68, 3.74, 31.7], [-5.68, 1.75, 31.69], [-7.69, 3.74, 31.68], [-7.72, 1.73, 29.6], [-5.69, 3.75, 29.73], [-5.62, 3.72, 27.83], [-5.67, 1.76, 27.67], [-7.64, 3.73, 27.65], [-3.68, 1.76, 37.71], [-1.67, 3.74, 37.77], [-1.68, 3.74, 35.74], [-1.67, 1.76, 35.75], [-3.68, 3.74, 35.76], [-3.68, 1.76, 33.69], [-1.67, 3.74, 33.68], [-1.67, 3.74, 31.66], [-1.67, 1.75, 31.66], [-3.68, 3.74, 31.68], [-3.65, 1.72, 29.65], [-1.68, 3.78, 29.67], [-1.74, 3.72, 27.65], [-1.72, 1.76, 27.73], [-3.69, 3.72, 27.71], [-11.68, 1.76, 37.71], [-9.68, 3.74, 37.77], [-9.68, 3.74, 35.74], [-9.68, 1.76, 35.75], [-11.68, 3.74, 35.76], [-11.69, 1.76, 33.69], [-9.68, 3.74, 33.68], [-9.69, 3.74, 31.66], [-9.68, 1.75, 31.65], [-11.68, 3.74, 31.66], [-11.68, 1.74, 29.54], [-9.67, 3.77, 29.65], [-9.62, 3.72, 27.61], [-9.65, 1.76, 27.65], [-11.67, 3.74, 27.63]], "relaxed_positions_A": [[-6.55, 5.89, 7.03], [-2.87, 4.95, 7.61], [-0.54, 0.85, 8.0], [-6.05, 7.05, 8.37], [-4.35, 3.4, 9.2], [-1.54, 3.59, 9.33], [-2.75, 1.13, 9.48], [-1.22, 6.67, 9.78], [-4.22, 6.82, 8.83], [-5.92, 3.26, 10.18], [-6.07, 1.65, 11.08], [-2.98, 5.16, 11.22], [-5.77, 4.55, 11.5], [-3.07, 7.82, 11.83], [-6.01, 7.22, 12.19], [-2.96, 2.88, 12.39], [-3.0, 1.22, 13.15], [-1.5, 5.68, 13.87], [-4.51, 5.68, 13.87], [-6.01, 3.36, 14.04], [-4.51, 1.04, 14.21], [-1.5, 1.04, 14.21], [-3.0, 5.5, 14.92], [-3.0, 3.85, 15.73], [0.0, 7.45, 15.9], [-3.0, 6.83, 16.21], [-6.01, 2.17, 16.54], [-3.0, 1.55, 16.85], [0.0, 5.15, 17.02], [-6.01, 3.49, 17.83], [-4.5, 0.05, 18.54], [-1.51, 0.05, 18.54], [-3.0, 5.64, 18.71], [-1.51, 3.31, 18.89], [-4.5, 3.31, 18.89], [-6.01, 7.78, 19.6], [-6.05, 6.1, 20.32], [-2.97, 1.78, 20.55], [-5.97, 1.18, 20.95], [-3.22, 4.37, 21.32], [-6.06, 3.98, 21.74], [-3.21, 7.38, 21.87], [-3.1, 5.69, 22.63], [-1.75, 2.03, 23.13], [-4.17, 1.78, 24.71], [-5.64, 8.06, 23.34], [-4.64, 5.53, 23.61], [-1.42, 5.51, 23.41], [-2.37, 1.88, 24.85], [-1.61, 0.2, 25.43], [-11.86, 5.43, 25.57], [-1.71, 3.49, 25.62], [-0.55, 5.89, 7.03], [-8.88, 4.95, 7.61], [-6.55, 0.85, 8.0], [-0.05, 7.05, 8.37], [-10.35, 3.4, 9.2], [-7.54, 3.59, 9.33], [-8.75, 1.13, 9.48], [-7.22, 6.67, 9.78], [-10.22, 6.82, 8.83], [-11.93, 3.26, 10.18], [-0.06, 1.65, 11.08], [-8.99, 5.16, 11.22], [-11.78, 4.55, 11.5], [-9.08, 7.82, 11.83], [-0.0, 7.22, 12.19], [-8.97, 2.88, 12.39], [-9.01, 1.22, 13.15], [-7.5, 5.68, 13.87], [-10.52, 5.68, 13.87], [-12.01, 3.36, 14.04], [-10.52, 1.04, 14.21], [-7.5, 1.04, 14.21], [-9.01, 5.5, 14.92], [-9.01, 3.85, 15.73], [-6.01, 7.45, 15.9], [-9.01, 6.83, 16.21], [-12.01, 2.17, 16.54], [-9.01, 1.55, 16.85], [-6.01, 5.15, 17.02], [-12.01, 3.49, 17.83], [-10.5, 0.05, 18.54], [-7.51, 0.05, 18.54], [-9.01, 5.64, 18.71], [-7.51, 3.31, 18.89], [-10.5, 3.31, 18.89], [-12.01, 7.78, 19.6], [-0.19, 6.17, 20.49], [-9.03, 1.82, 20.57], [-0.1, 1.26, 20.82], [-8.85, 4.37, 21.26], [-0.08, 3.83, 21.77], [-9.46, 7.28, 21.16], [-9.06, 5.89, 22.27], [-7.63, 1.99, 23.71], [-10.42, 1.99, 23.16], [-0.1, 7.82, 23.03], [-10.51, 5.61, 23.37], [-7.47, 6.09, 23.2], [-9.25, 1.9, 24.56], [-9.54, 0.2, 25.39], [-7.69, 5.6, 25.69], [-9.55, 3.51, 25.53], [-7.67, 5.68, 37.65], [-5.67, 7.66, 37.72], [-5.67, 7.66, 35.68], [-5.67, 5.68, 35.7], [-7.67, 7.66, 35.7], [-7.68, 5.68, 33.63], [-5.67, 7.66, 33.63], [-5.67, 7.66, 31.65], [-5.67, 5.68, 31.64], [-7.68, 7.66, 31.63], [-7.69, 5.7, 29.57], [-5.7, 7.63, 29.62], [-5.6, 7.69, 27.65], [-5.64, 5.67, 27.55], [-7.65, 7.65, 27.51], [-3.67, 5.68, 37.65], [-1.67, 7.66, 37.72], [-1.67, 7.66, 35.68], [-1.66, 5.68, 35.7], [-3.67, 7.66, 35.7], [-3.67, 5.68, 33.63], [-1.67, 7.66, 33.63], [-1.66, 7.66, 31.62], [-1.66, 5.69, 31.63], [-3.67, 7.66, 31.62], [-3.64, 5.7, 29.54], [-1.66, 7.63, 29.6], [-1.68, 7.7, 27.51], [-1.68, 5.69, 27.53], [-3.66, 7.68, 27.54], [-11.68, 5.68, 37.65], [-9.67, 7.66, 37.72], [-9.68, 7.66, 35.68], [-9.67, 5.68, 35.7], [-11.68, 7.66, 35.7], [-11.68, 5.68, 33.63], [-9.67, 7.66, 33.63], [-9.68, 7.66, 31.62], [-9.68, 5.69, 31.63], [-11.68, 7.66, 31.62], [-11.67, 5.71, 29.53], [-9.68, 7.62, 29.58], [-9.67, 7.73, 27.5], [-9.68, 5.69, 27.45], [-11.67, 7.65, 27.49], [-7.67, 1.72, 37.65], [-5.67, 3.7, 37.72], [-5.67, 3.7, 35.68], [-5.67, 1.72, 35.7], [-7.67, 3.7, 35.7], [-7.68, 1.72, 33.63], [-5.67, 3.71, 33.63], [-5.67, 3.71, 31.65], [-5.67, 1.72, 31.63], [-7.68, 3.7, 31.63], [-7.68, 1.71, 29.54], [-5.69, 3.72, 29.64], [-5.6, 3.66, 27.69], [-5.63, 1.72, 27.63], [-7.64, 3.7, 27.59], [-3.67, 1.72, 37.65], [-1.67, 3.7, 37.72], [-1.67, 3.7, 35.68], [-1.66, 1.72, 35.7], [-3.67, 3.7, 35.7], [-3.67, 1.72, 33.63], [-1.67, 3.71, 33.63], [-1.66, 3.71, 31.63], [-1.66, 1.72, 31.62], [-3.67, 3.7, 31.63], [-3.64, 1.71, 29.59], [-1.67, 3.74, 29.65], [-1.72, 3.69, 27.63], [-1.71, 1.73, 27.67], [-3.67, 3.69, 27.64], [-11.68, 1.72, 37.65], [-9.67, 3.7, 37.72], [-9.68, 3.7, 35.68], [-9.67, 1.72, 35.7], [-11.68, 3.7, 35.7], [-11.68, 1.72, 33.63], [-9.67, 3.71, 33.63], [-9.68, 3.71, 31.62], [-9.68, 1.72, 31.61], [-11.68, 3.7, 31.63], [-11.68, 1.71, 29.52], [-9.68, 3.74, 29.63], [-9.66, 3.66, 27.61], [-9.66, 1.73, 27.65], [-11.68, 3.71, 27.61]], "largest_force_eV_per_A": 0.189}, "notes_on_the_results": {"warnings": ["The joined cell has rearranged, moving an atom of Ba in Ba₃Nb₂O₈ by 2.3 Å, and another search could end elsewhere.", "The crystals have begun to react or mix, and the values include that. These atoms have lost at least half of their shortest bonds to their own crystal, and are bonded to the other: 1 Ba of Ba₃Nb₂O₈ (from O to O).", "Relaxation hadn't settled in the joined cell (0.19 eV/Å)."]}, "run_times": ["structure search with the learned potential PET-MAD and D3 (194 atoms): 531 s on 16 vCPUs (AMD EPYC).", "r²SCAN+rVV10 potentials and edges of a bulk crystal in our DFT code (13 atoms): 6 s on 16 vCPUs (AMD EPYC).", "HSE06 band edges of a bulk crystal in our DFT code (13 atoms): 11 s on 16 vCPUs (AMD EPYC).", "r²SCAN+rVV10 relaxation of a slab in our DFT code, 5 runs (90 to 194 atoms): 391 to 9,195 s each on 16 vCPUs (Intel Xeon).", "r²SCAN+rVV10 single point of a slab in our DFT code (194 atoms): 981 s on 60 vCPUs (AMD EPYC).", "r²SCAN+rVV10 relaxation of a slab in our DFT code, 2 runs (104 to 194 atoms): 92 to 613 s each on 16 vCPUs (Intel Xeon).", "r²SCAN+rVV10 single point of a slab in our DFT code (104 atoms): 108 s on 16 vCPUs (AMD EPYC).", "r²SCAN+rVV10 single point of a slab in our DFT code, 2 runs (90 atoms): 337 to 886 s each on 16 vCPUs (Intel Xeon).", "r²SCAN+rVV10 single point of a slab in our DFT code (194 atoms): 216 s on 60 vCPUs (Intel Xeon)."]}